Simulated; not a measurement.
{"formula": "Ta6RhPt5", "space_group": "Immm", "property": "plasma frequency and Fermi velocity", "method": {"name": "r²SCAN", "program": "The DFT code and BoltzTraP2 26.3.1", "known_error": "In our tests on 28 metals, its plasma frequencies missed the measured ones by 13% in the median and were mostly too high, most of all in the magnets Fe and FeSn, at 1.7 and 2.6 times the measured."}, "notes": ["BoltzTraP2 interpolated the bands from 3449 irreducible k-points. The sums over the Fermi surface are at 300 K, without spin–orbit coupling. The plasma frequency is Drude's, unscreened. All electrons are taken to have one mean free path λ, which isn't calculated. Correlations that make electrons heavier are left out."], "values": {"plasma_frequency_eV": 5.98, "rms_fermi_velocity_1e5_m_per_s": 6.38, "resistivity_times_mean_free_path_1e-16_ohm_m2": 9.53, "lowest_plasma_frequency_eV": 5.76, "highest_plasma_frequency_eV": 6.13, "resistivity_times_mean_free_path_along_best_axis_1e-16_ohm_m2": 9.06, "resistivity_times_mean_free_path_along_worst_axis_1e-16_ohm_m2": 9.83}, "structure": {"cell": {"a": 3.97, "b": 8.138, "c": 11.906}, "sites": [["Ta", "4g", 0, 0.2463, 0], ["Ta", "8l", 0, 0.2518, 0.334], ["Rh", "2b", 0, 0.5, 0.5], ["Pt", "2c", 0.5, 0.5, 0], ["Pt", "4i", 0, 0, 0.1672], ["Pt", "4j", 0.5, 0, 0.3342]], "relaxed_in": "r²SCAN", "starting_structure": "a guess, made by putting other elements into another crystal's structure, and relaxing or resizing it with learned potentials"}, "ground_state": {"method": "r²SCAN", "program": "dft", "energy_above_hull_meV_per_atom": 0, "magnetic_order": "none"}, "notes_on_the_results": {"notes": ["The plasma frequency is 6.13 eV along a, 6.05 along b and 5.76 along c, with a root mean square of 5.98. On their own k-mesh, these sums have 0.54 states per eV and atom at the Fermi level.", "The resistivity times λ is 9.06 × 10⁻¹⁶ Ω m² along a, 9.72 along b and 9.83 along c, with a harmonic mean of 9.53."]}, "run_times": {"this_property": ["r²SCAN single point with band energies, 13 runs (12 atoms, 288 k-points): from 12 s (bands at 76 k-points) to 42 s (bands at 863 k-points) on 16 vCPUs (AMD EPYC), summing to 6.6 min.", "BoltzTraP2, band interpolation and Boltzmann transport, 4 runs (12 atoms): from 7 s (8 bands, 76 irreducible k-points) to 16 s (9 bands, 1,258 irreducible k-points) on 4 vCPUs (Intel Xeon), summing to 42 s.", "BoltzTraP2, band interpolation and Boltzmann transport (12 atoms, 9 bands, 3,449 irreducible k-points): 42 s on 32 vCPUs (Intel Xeon).", "Together these used 2.2 vCPU-hours."]}}